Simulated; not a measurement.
{"material": "P-3m1 CaCd₂Sb₂(0001) on I4mm Pb₂ZrTiO₆(110) [perovskite (100)]", "family": "junctions of semiconductors and insulators", "design": {"substrate": "Pb2ZrTiO6", "film": "CaCd2Sb2", "fit": 1}, "method": "One abrupt interface between two stoichiometric slabs in vacuum, at 0 K, with the film strained to the substrate. Indices are on the axes of each space group's standard setting. Each crystal was relaxed beforehand in r²SCAN+rVV10 in VASP. The learned potential PET-MAD ranked its faces and endings, and with D3 chose the arrangement, and but for magnetic metals and some other magnets set the film's thinning and inner displacements and each slab's far face, which DFT holds as they are. r²SCAN+rVV10 in our DFT code (PAW, 480 eV, dipole correction) relaxed up to 6 Å on each side of the interface, and the same atoms of each slab alone, for up to three pairs of endings. The values are those of the pair with the highest work of separation less the cost of its two cuts, which is the potential's less what the bare slabs gain in DFT. Band edges are those of the unstrained bulk crystals in HSE06, plus any spin–orbit shift, lined up by the atoms' potentials in each slab's middle, and followed to the interface along any field there. The spin–orbit shifts of Pb₂ZrTiO₆ are HSE06's own, on that build. They're how far the whole zone's edges move, against the mean potential, when the coupling is turned on. The spin–orbit shifts of CaCd₂Sb₂ are from r²SCAN in VASP.", "check_against_measurements": {"summary": "The valence offsets were compared with published measurements on 103 pairs, whatever face was measured, and the conduction offsets on 40, many of them derived from measured gaps. They were 0.91 and 0.93 eV off (root mean square). Half of the valence offsets were within 0.38 eV, but 19 missed by over 1 eV, and the worst by 3.9 eV. Sorted afterwards, those with a face that is said to be made neutral by a partly filled plane, or with a warning of a field, did no better than predicting no change, and those with a gap of over 6 eV were about 1.2 eV off. The work and the dipole are unchecked. About a fifth of the library was added after this comparison: most of its magnets, ordered alloys and semimetals, every crystal of over 24 atoms, and those with Pr, Nd or a noble gas.", "properties": {"valence offset": {"bar": "missed, with a mean error in a change of 0.92 eV, against a bar of 0.35 and 1.76 for predicting no change", "least_change_taken_as_resolved": "0.95 eV"}, "conduction offset": {"bar": "missed, with a mean error in a change of 0.70 eV, against a bar of 0.35 and 1.42 for predicting no change", "least_change_taken_as_resolved": "0.95 eV"}}}, "known_limit": "Our DFT code often warns that a k-mesh, which is shifted off Γ, lacks the crystal's symmetry. For 107 bulk crystals with that warning, the HSE06 gaps were within 0.1 eV of VASP's. Its effect on the slabs is untested.", "warnings": ["Pb₂ZrTiO₆ is a small ordered cell, which stands for a crystal whose mixed atoms are usually disordered. Its gap and band edges may differ from a random one's by a few tenths of an eV.", "Nothing tests how far the two crystals would react in time, or whether this interface could be grown. Other faces, endings or oxygen contents can give very different values."], "caution": "Some of these results are doubtful; see the notes after them.", "substrate": {"formula": "Pb2ZrTiO6", "space_group": "I4mm", "lattice_lengths_A": [5.683, 5.683, 8.287], "face": "(110)", "cells_in_the_ending": 1, "outer_planes_before_relaxing": "ZrTiO₄, Pb₂O₂ at 2.0 Å", "on_the_relaxed_bare_face": "each element's outermost atom lies at a depth of 0.0 Å for O, 0.3 Å for Zr, 0.3 Å for Ti and 1.7 Å for Pb", "hse06_gap_eV": 3.11, "r2scan_rvv10_gap_without_spin_orbit_coupling_eV": 2.58, "spin_orbit_coupling_included": true, "bare_ionisation_energy_eV": 5.95, "bare_electron_affinity_eV": 2.84}, "film": {"formula": "CaCd2Sb2", "space_group": "P-3m1", "lattice_lengths_A": [4.666, 4.666, 7.579], "face": "(0001)", "cells_in_the_ending": 1, "outer_planes_before_relaxing": "Cd, Sb at 1.0 Å, Ca at 2.8 Å", "on_the_relaxed_bare_face": "each element's outermost atom lies at a depth of 0.0 Å for Cd, 0.4 Å for Sb and 2.4 Å for Ca", "note": "The lattice lengths are the unstrained crystal's, and the bare levels the strained film's.", "hse06_gap_eV": 0.58, "r2scan_rvv10_gap_without_spin_orbit_coupling_eV": 0.54, "spin_orbit_coupling_included": true, "bare_ionisation_energy_eV": 4.24, "bare_electron_affinity_eV": 3.66}, "fit": "5 cells of CaCd₂Sb₂(0001) on 3 of Pb₂ZrTiO₆(110), with [1-100] along [001], in 99.9 Å² and 225 atoms; the film is strained by +3.4% and +2.5% in the plane and −1.9% along its normal", "values": {"valence_offset_eV": 2.55, "conduction_offset_eV": 0.01, "work_of_separation_J_per_m2": 0.81, "shortest_distance_across_A": 2.32, "interface_dipole_eV": 0.83, "alignment": "between types I and II, as the two conduction edges are nearly level"}, "standard_errors": {}, "definitions": {"valence_offset_eV": "The film's valence edge less the substrate's.", "conduction_offset_eV": "The film's conduction edge less the substrate's.", "work_of_separation_J_per_m2": "The energy to part the interface into two relaxed slabs, with the film still strained.", "shortest_distance_across_A": "The shortest distance between an atom of the substrate and one of the film.", "interface_dipole_eV": "How far joining raises the film's levels against the substrate's, from where a common vacuum level puts them."}, "search": ["the learned potential PET-MAD, with D3's dispersion, relaxed 32 placings of 2 pairs of endings, and has a work of separation of 0.76 J/m² for this one", "Pb₂ZrTiO₆ ends, before relaxing and in one cell of its face, in ZrTiO₄, Pb₂O₂ at 2.0 Å", "CaCd₂Sb₂ ends, before relaxing and in one cell of its face, in Cd, Sb at 1.0 Å, Ca at 2.8 Å", "Pb₂ZrTiO₆'s indices are on its ordered cell's axes, and its (110) is the (100) face of its parent perovskite"], "other_endings": ["in the same DFT with Pb₂ZrTiO₆ ending in Pb₂O₂, ZrTiO₄ at 2.1 Å, which ranks 0.25 J/m² behind: valence offset +2.46 eV, conduction offset −0.07 eV, dipole +1.10 eV and work of separation 0.57 J/m², with a bare ionisation energy of 5.60 eV for Pb₂ZrTiO₆ and Cd–O nearest across (its joined cell's furthest atom, of O, moved 0.58 Å)"], "bonding": "shortest distance across 2.32 Å (Cd–O, the film's atom first); contacts within 1.17 times their covalent radii and 0.7 Å of both atoms' shortest: Cd–O 3.0 per nm² at 2.32–2.43 Å, Sb–Zr 3.0 per nm² at 3.14–3.36 Å, Sb–Ti 2.0 per nm² at 3.27 Å", "structure": {"cell_A": [[-5.949, 5.769, 0.0], [-5.418, -11.539, 0.0], [0.0, 0.0, 53.76]], "symbols": "O Pb Pb O Zr Ti O O O O O Pb Pb O Zr Ti O O O O O Pb Pb O Zr Ti O O O O O Pb Pb O Zr Ti O O O O O Pb Pb O Zr Ti O O O O O Pb Pb O Zr Ti O O O O O Pb Pb O Zr Ti O O O O O Pb Pb O Zr Ti O O O O O Pb Pb O Zr Ti O O O O O Pb Pb O Zr Ti O O O O O Pb Pb O Zr Ti O O O O O Pb Pb O Zr Ti O O O O O Pb Pb O Zr Ti O O O O O Pb Pb O Zr Ti O O O O O Pb Pb O Zr Ti O O O O Cd Sb Ca Sb Cd Cd Sb Ca Sb Cd Cd Sb Ca Sb Cd Cd Sb Ca Sb Cd Cd Sb Ca Sb Cd Cd Sb Ca Sb Cd Cd Sb Ca Sb Cd Cd Sb Ca Sb Cd Cd Sb Ca Sb Cd Cd Sb Ca Sb Cd Cd Sb Ca Sb Cd Cd Sb Ca Sb Cd Cd Sb Ca Sb Cd Cd Sb Ca Sb Cd Cd Sb Ca Sb Cd", "substrate_atoms": 150, "positions_from_the_learned_potential_A": [[-6.74, 1.56, 6.81], [-1.5, -1.91, 6.91], [-4.3, -4.34, 6.84], [-3.88, -2.07, 6.94], [-7.05, 1.13, 8.81], [-4.12, -1.68, 8.76], [-2.16, -2.91, 8.86], [-5.62, -0.61, 8.7], [-2.78, -0.24, 8.73], [-4.97, -3.51, 8.91], [-3.85, -1.85, 10.78], [-4.16, -4.44, 10.92], [-1.41, -1.68, 10.87], [-6.83, 1.11, 10.9], [-4.09, -1.63, 12.85], [-7.05, 1.24, 12.85], [-5.49, -0.27, 12.85], [-2.42, -3.25, 12.85], [-5.32, -3.32, 12.85], [-2.44, -0.35, 12.85], [-6.85, 1.05, 14.8], [-1.35, -1.49, 14.86], [-4.15, -4.37, 14.86], [-3.88, -1.84, 14.92], [-7.06, 1.25, 16.87], [-4.08, -1.65, 16.87], [-2.52, -3.16, 16.87], [-5.39, -0.37, 16.87], [-2.52, -0.44, 16.87], [-5.24, -3.24, 16.87], [-3.88, -1.84, 18.82], [-4.15, -4.37, 18.88], [-1.35, -1.49, 18.88], [-6.85, 1.05, 18.94], [-4.12, -1.61, 20.82], [-7.06, 1.25, 20.89], [-5.52, -0.26, 20.95], [-2.4, -3.25, 20.83], [-5.31, -3.34, 20.89], [-2.43, -0.35, 20.89], [-6.96, 1.16, 22.96], [-1.26, -1.46, 22.71], [-4.19, -4.47, 22.71], [-3.77, -1.95, 22.82], [-7.15, 1.33, 24.99], [-4.04, -1.69, 24.58], [-2.61, -3.06, 25.16], [-5.36, -0.39, 24.74], [-2.62, -0.38, 24.55], [-5.29, -3.14, 24.57], [-6.39, -9.98, 6.81], [-7.09, -7.68, 6.91], [-4.48, 1.42, 6.84], [-4.06, 3.7, 6.94], [-1.28, 1.13, 8.81], [-4.3, 4.09, 8.76], [-7.76, -8.68, 8.86], [-5.8, 5.16, 8.7], [-8.38, -6.01, 8.73], [-5.14, 2.26, 8.91], [-9.45, -7.62, 10.78], [-4.34, 1.33, 10.92], [-7.01, -7.45, 10.87], [-6.47, -10.43, 10.9], [-4.26, 4.14, 12.85], [-1.28, 1.24, 12.85], [-5.67, 5.5, 12.85], [-2.59, 2.52, 12.85], [-5.5, 2.45, 12.85], [-8.03, -6.12, 12.85], [-1.08, 1.05, 14.8], [-6.94, -7.26, 14.86], [-4.32, 1.39, 14.86], [-4.06, 3.93, 14.92], [-1.29, 1.25, 16.87], [-4.25, 4.12, 16.87], [-2.69, 2.61, 16.87], [-5.57, 5.4, 16.87], [-8.12, -6.21, 16.87], [-5.41, 2.53, 16.87], [-4.06, 3.93, 18.82], [-4.32, 1.39, 18.88], [-6.94, -7.26, 18.88], [-1.08, 1.05, 18.94], [-4.24, 4.1, 20.89], [-6.69, -10.26, 20.88], [-5.66, 5.45, 20.9], [-8.0, -9.02, 20.89], [-5.52, 2.46, 20.87], [-8.04, -6.12, 20.87], [-6.45, -10.5, 22.85], [-6.89, -7.26, 23.06], [-4.36, 1.36, 23.13], [-4.15, 3.99, 23.0], [-1.35, 1.16, 24.9], [-9.62, -7.33, 24.86], [-2.72, 2.57, 24.9], [-10.93, -6.05, 25.03], [-8.14, -6.12, 24.79], [-5.41, 2.55, 25.03], [-6.57, -4.21, 6.81], [-7.27, -1.91, 6.91], [-10.07, -4.34, 6.84], [-3.7, -7.84, 6.94], [-6.87, -4.64, 8.81], [-3.95, -7.45, 8.76], [-7.93, -2.91, 8.86], [-5.45, -6.38, 8.7], [-8.55, -0.24, 8.73], [-4.79, -9.28, 8.91], [-3.67, -7.62, 10.78], [-9.94, -4.44, 10.92], [-7.18, -1.68, 10.87], [-6.65, -4.66, 10.9], [-3.91, -7.4, 12.85], [-6.87, -4.53, 12.85], [-5.31, -6.04, 12.85], [-8.19, -3.25, 12.85], [-5.14, -9.09, 12.85], [-8.21, -0.35, 12.85], [-6.68, -4.72, 14.8], [-7.12, -1.49, 14.86], [-9.92, -4.37, 14.86], [-3.7, -7.61, 14.92], [-6.89, -4.52, 16.87], [-3.9, -7.42, 16.87], [-8.29, -3.16, 16.87], [-5.21, -6.14, 16.87], [-8.29, -0.44, 16.87], [-5.06, -9.01, 16.87], [-3.7, -7.61, 18.82], [-9.92, -4.37, 18.88], [-7.12, -1.49, 18.88], [-6.68, -4.72, 18.94], [-3.88, -7.42, 20.89], [-6.92, -4.54, 20.88], [-5.28, -6.05, 20.9], [-8.19, -3.26, 20.89], [-5.13, -9.1, 20.88], [-8.23, -0.32, 20.88], [-6.67, -4.76, 22.86], [-7.1, -1.43, 23.1], [-9.94, -4.43, 22.99], [-3.75, -7.52, 22.99], [-6.81, -4.44, 24.89], [-3.98, -7.49, 24.85], [-8.25, -3.11, 24.93], [-5.31, -6.21, 25.02], [-8.31, -0.43, 25.02], [-5.14, -8.99, 24.77], [-4.19, -8.26, 46.95], [-7.47, -1.72, 46.48], [-3.5, -5.56, 44.55], [-4.19, -8.25, 42.83], [-7.47, -1.71, 41.87], [-4.18, -8.26, 39.88], [-7.47, -1.71, 38.91], [-3.5, -5.56, 37.15], [-4.19, -8.25, 35.39], [-7.47, -1.71, 34.43], [-4.18, -8.26, 32.44], [-7.46, -1.71, 31.51], [-3.51, -5.59, 29.78], [-4.06, -8.21, 27.98], [-7.43, -1.62, 26.91], [-2.12, -0.18, 46.95], [-10.83, -5.18, 46.48], [-6.86, -9.02, 44.55], [-2.13, -0.17, 42.83], [-10.83, -5.17, 41.87], [-2.12, -0.18, 39.88], [-10.82, -5.17, 38.91], [-6.86, -9.02, 37.15], [-2.13, -0.17, 35.39], [-10.83, -5.17, 34.43], [-2.12, -0.18, 32.44], [-10.82, -5.18, 31.5], [-6.85, -9.03, 29.79], [-2.08, -0.01, 27.87], [-10.59, -5.13, 27.31], [-8.84, -7.11, 46.95], [-6.17, -6.33, 46.48], [-8.15, -4.4, 44.55], [-8.84, -7.1, 42.83], [-6.18, -6.32, 41.87], [-8.84, -7.1, 39.88], [-6.17, -6.33, 38.91], [-8.16, -4.4, 37.15], [-8.84, -7.1, 35.39], [-6.18, -6.32, 34.43], [-8.84, -7.1, 32.44], [-6.17, -6.33, 31.5], [-8.15, -4.41, 29.79], [-8.88, -7.23, 27.97], [-6.21, -6.56, 27.29], [-5.48, -3.65, 46.95], [-2.82, -2.87, 46.48], [-4.8, -0.94, 44.55], [-5.48, -3.63, 42.83], [-2.82, -2.86, 41.87], [-5.48, -3.64, 39.88], [-2.81, -2.86, 38.91], [-4.8, -0.94, 37.15], [-5.48, -3.63, 35.39], [-2.82, -2.86, 34.43], [-5.48, -3.64, 32.44], [-2.82, -2.86, 31.47], [-4.82, -0.93, 29.72], [-5.64, -3.7, 27.87], [-2.88, -2.81, 27.46], [-6.78, 0.97, 46.95], [-4.11, 1.74, 46.48], [-6.09, 3.67, 44.55], [-6.78, 0.98, 42.83], [-4.12, 1.76, 41.87], [-6.78, 0.98, 39.88], [-4.11, 1.75, 38.91], [-6.09, 3.67, 37.15], [-6.78, 0.98, 35.39], [-4.12, 1.76, 34.43], [-6.78, 0.98, 32.44], [-4.11, 1.74, 31.51], [-6.06, 3.68, 29.79], [-6.79, 0.98, 28.03], [-4.21, 1.7, 26.92]], "relaxed_positions_A": [[-6.74, 1.56, 6.81], [-1.5, -1.91, 6.91], [-4.3, -4.34, 6.84], [-3.88, -2.07, 6.94], [-7.05, 1.13, 8.81], [-4.12, -1.68, 8.76], [-2.16, -2.91, 8.86], [-5.62, -0.61, 8.7], [-2.78, -0.24, 8.73], [-4.97, -3.51, 8.91], [-3.85, -1.85, 10.78], [-4.16, -4.44, 10.92], [-1.41, -1.68, 10.87], [-6.83, 1.11, 10.9], [-4.09, -1.63, 12.85], [-7.05, 1.24, 12.85], [-5.49, -0.27, 12.85], [-2.42, -3.25, 12.85], [-5.32, -3.32, 12.85], [-2.44, -0.35, 12.85], [-6.85, 1.05, 14.8], [-1.35, -1.49, 14.86], [-4.15, -4.37, 14.86], [-3.88, -1.84, 14.92], [-7.06, 1.25, 16.87], [-4.08, -1.65, 16.87], [-2.52, -3.16, 16.87], [-5.39, -0.37, 16.87], [-2.52, -0.44, 16.87], [-5.24, -3.24, 16.87], [-3.88, -1.84, 18.82], [-4.15, -4.37, 18.88], [-1.35, -1.49, 18.88], [-6.85, 1.05, 18.94], [-4.12, -1.61, 20.83], [-7.05, 1.25, 20.89], [-5.51, -0.26, 20.96], [-2.41, -3.25, 20.83], [-5.31, -3.33, 20.89], [-2.43, -0.35, 20.89], [-6.97, 1.17, 22.95], [-1.27, -1.47, 22.74], [-4.17, -4.46, 22.74], [-3.77, -1.95, 22.84], [-7.13, 1.32, 24.97], [-4.04, -1.68, 24.61], [-2.6, -3.07, 25.16], [-5.37, -0.39, 24.73], [-2.63, -0.36, 24.54], [-5.31, -3.13, 24.55], [-6.39, -9.98, 6.81], [-7.09, -7.68, 6.91], [-4.48, 1.42, 6.84], [-4.06, 3.7, 6.94], [-1.28, 1.13, 8.81], [-4.3, 4.09, 8.76], [-7.76, -8.68, 8.86], [-5.8, 5.16, 8.7], [-8.38, -6.01, 8.73], [-5.14, 2.26, 8.91], [-9.45, -7.62, 10.78], [-4.34, 1.33, 10.92], [-7.01, -7.45, 10.87], [-6.47, -10.43, 10.9], [-4.26, 4.14, 12.85], [-1.28, 1.24, 12.85], [-5.67, 5.5, 12.85], [-2.59, 2.52, 12.85], [-5.5, 2.45, 12.85], [-8.03, -6.12, 12.85], [-1.08, 1.05, 14.8], [-6.94, -7.26, 14.86], [-4.32, 1.39, 14.86], [-4.06, 3.93, 14.92], [-1.29, 1.25, 16.87], [-4.25, 4.12, 16.87], [-2.69, 2.61, 16.87], [-5.57, 5.4, 16.87], [-8.12, -6.21, 16.87], [-5.41, 2.53, 16.87], [-4.06, 3.93, 18.82], [-4.32, 1.39, 18.88], [-6.94, -7.26, 18.88], [-1.08, 1.05, 18.94], [-4.25, 4.1, 20.89], [-6.68, -10.27, 20.88], [-5.66, 5.46, 20.89], [-8.0, -9.02, 20.89], [-5.52, 2.46, 20.85], [-8.04, -6.12, 20.86], [-6.44, -10.5, 22.85], [-6.9, -7.27, 23.04], [-4.34, 1.35, 23.13], [-4.16, 3.98, 22.99], [-1.34, 1.18, 24.87], [-9.64, -7.33, 24.84], [-2.72, 2.57, 24.89], [-10.94, -6.05, 25.02], [-8.15, -6.13, 24.77], [-5.41, 2.56, 25.03], [-6.57, -4.21, 6.81], [-7.27, -1.91, 6.91], [-10.07, -4.34, 6.84], [-3.7, -7.84, 6.94], [-6.87, -4.64, 8.81], [-3.95, -7.45, 8.76], [-7.93, -2.91, 8.86], [-5.45, -6.38, 8.7], [-8.55, -0.24, 8.73], [-4.79, -9.28, 8.91], [-3.67, -7.62, 10.78], [-9.94, -4.44, 10.92], [-7.18, -1.68, 10.87], [-6.65, -4.66, 10.9], [-3.91, -7.4, 12.85], [-6.87, -4.53, 12.85], [-5.31, -6.04, 12.85], [-8.19, -3.25, 12.85], [-5.14, -9.09, 12.85], [-8.21, -0.35, 12.85], [-6.68, -4.72, 14.8], [-7.12, -1.49, 14.86], [-9.92, -4.37, 14.86], [-3.7, -7.61, 14.92], [-6.89, -4.52, 16.87], [-3.9, -7.42, 16.87], [-8.29, -3.16, 16.87], [-5.21, -6.14, 16.87], [-8.29, -0.44, 16.87], [-5.06, -9.01, 16.87], [-3.7, -7.61, 18.82], [-9.92, -4.37, 18.88], [-7.12, -1.49, 18.88], [-6.68, -4.72, 18.94], [-3.88, -7.41, 20.88], [-6.91, -4.55, 20.88], [-5.28, -6.04, 20.89], [-8.19, -3.26, 20.89], [-5.14, -9.09, 20.87], [-8.23, -0.32, 20.85], [-6.67, -4.77, 22.85], [-7.08, -1.46, 23.11], [-9.92, -4.42, 23.0], [-3.74, -7.5, 22.99], [-6.82, -4.46, 24.87], [-3.98, -7.46, 24.83], [-8.25, -3.11, 24.9], [-5.3, -6.2, 25.01], [-8.32, -0.43, 25.02], [-5.14, -8.97, 24.75], [-4.19, -8.26, 47.02], [-7.47, -1.72, 46.55], [-3.5, -5.56, 44.62], [-4.19, -8.25, 42.9], [-7.48, -1.71, 41.94], [-4.19, -8.26, 39.95], [-7.47, -1.71, 38.98], [-3.51, -5.56, 37.22], [-4.19, -8.25, 35.46], [-7.48, -1.71, 34.5], [-4.19, -8.26, 32.51], [-7.46, -1.71, 31.57], [-3.51, -5.59, 29.8], [-4.09, -8.26, 28.0], [-7.47, -1.64, 26.95], [-2.13, -0.19, 47.02], [-10.83, -5.18, 46.55], [-6.86, -9.02, 44.62], [-2.13, -0.18, 42.9], [-10.83, -5.17, 41.94], [-2.13, -0.18, 39.95], [-10.83, -5.17, 38.98], [-6.86, -9.02, 37.22], [-2.13, -0.18, 35.46], [-10.83, -5.17, 34.5], [-2.13, -0.18, 32.51], [-10.82, -5.18, 31.55], [-6.87, -9.04, 29.82], [-2.1, -0.06, 27.9], [-10.65, -5.19, 27.32], [-8.84, -7.11, 47.02], [-6.18, -6.34, 46.55], [-8.16, -4.41, 44.62], [-8.84, -7.1, 42.9], [-6.18, -6.32, 41.94], [-8.84, -7.1, 39.95], [-6.17, -6.33, 38.98], [-8.16, -4.4, 37.22], [-8.84, -7.1, 35.46], [-6.18, -6.32, 34.5], [-8.84, -7.1, 32.51], [-6.18, -6.33, 31.55], [-8.14, -4.4, 29.82], [-8.83, -7.2, 28.0], [-6.15, -6.51, 27.31], [-5.48, -3.65, 47.02], [-2.82, -2.87, 46.55], [-4.8, -0.95, 44.62], [-5.49, -3.64, 42.9], [-2.82, -2.86, 41.94], [-5.48, -3.64, 39.95], [-2.82, -2.87, 38.98], [-4.8, -0.94, 37.22], [-5.49, -3.64, 35.46], [-2.82, -2.86, 34.5], [-5.48, -3.64, 32.51], [-2.82, -2.86, 31.52], [-4.82, -0.93, 29.77], [-5.6, -3.68, 27.9], [-2.85, -2.84, 27.45], [-6.78, 0.97, 47.02], [-4.11, 1.74, 46.55], [-6.1, 3.67, 44.62], [-6.78, 0.98, 42.9], [-4.12, 1.75, 41.94], [-6.78, 0.97, 39.95], [-4.11, 1.75, 38.98], [-6.1, 3.67, 37.22], [-6.78, 0.98, 35.46], [-4.12, 1.75, 34.5], [-6.78, 0.97, 32.51], [-4.12, 1.74, 31.57], [-6.07, 3.68, 29.8], [-6.77, 0.96, 28.07], [-4.19, 1.74, 26.96]], "largest_force_eV_per_A": 0.013}, "notes_on_the_results": {"warnings": ["The comparison with measurements had no search of the whole zone, and took every spin–orbit shift from r²SCAN, so it doesn't test how the edges of Pb₂ZrTiO₆ are found here."]}, "run_times": ["structure search with the learned potential PET-MAD and D3 (225 atoms): 697 s on 16 vCPUs (AMD EPYC).", "r²SCAN+rVV10 potentials and edges of a bulk crystal in our DFT code, 2 runs (5 to 10 atoms): 4 to 7 s each on 16 vCPUs (AMD EPYC).", "HSE06 band edges of a bulk crystal in our DFT code, 2 runs (5 to 10 atoms): 7 to 39 s each on 16 vCPUs (AMD EPYC, Intel Xeon).", "r²SCAN+rVV10 relaxation of a slab in our DFT code, 5 runs (75 to 225 atoms): 141 to 1,107 s each on 16 vCPUs (AMD EPYC, Intel Xeon).", "r²SCAN+rVV10 single point of a slab in our DFT code, 5 runs (75 to 225 atoms): 81 to 894 s each on 16 vCPUs (AMD EPYC, Intel Xeon).", "HSE06 band edges of Pb₂ZrTiO₆, at listed points and over the zone, in our DFT code (10 atoms): 21 s on 16 vCPUs (AMD EPYC).", "HSE06 band edges of Pb₂ZrTiO₆ over the zone, without and with spin–orbit coupling, each started from r²SCAN, in our DFT code (10 atoms): 351 s on 16 vCPUs (Intel Xeon).", "HSE06 band edges of CaCd₂Sb₂, at listed points and over the zone, in our DFT code (5 atoms): 13 s on 16 vCPUs (AMD EPYC)."]}